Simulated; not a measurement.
{"film": "amorphous Ga–Zn oxide (Ga:Zn = 1:5)", "defect": "one added Cl", "series": "Added Cl atoms in amorphous Ga–Zn oxide (Ga:Zn = 1:5), from site to site", "method": "Plane-wave PAW DFT in our DFT code, at the one k-point (¼, ¼, ¼) and at the film's own fixed lattice. r²SCAN found the structures, with the middle of a smooth cutoff at 330 eV in the searches and then at 540 eV. HSE06, DD-PBE0 and HISS are single points at those structures, at 510 eV. DD-PBE0 has 1/ε∞ = 0.288 of exact exchange, by the film's calculated ε∞, and HISS is a double range-separated hybrid. An even number of electrons was relaxed without spin, and then tested for a lower magnetic state in r²SCAN, but not in the hybrids. \"HSE06, relaxed\" is no single point, but has each structure converged again in HSE06. At each charge DFT relaxed starting structures about the site. Where a first round of those gave a form of the wanted sort, with an even number of electrons, a learned potential proposed more. The lowest form of that sort was taken, which needn't be the lowest in the cell. Where hops were searched, it then settled, step by step, into any lower minimum that it reaches with its charge kept, either over less than 0.2 eV or, if that minimum is no hop away, by a way no higher than its lowest hop. The film wasn't annealed about it. Only the ion Cl⁻ was searched, between the film's atoms or in the place of an O that it pushes out. The first starts lay within about 3.5 Å of the chosen O, and were followed wherever they relaxed to. A hop moves the defect by over 1.5 Å, or changes which anions are bonded to each other. It keeps its charge all the way, and in r²SCAN has a barrier back of at least 0.15 eV. Ways on which the charge leaves for a band weren't aimed at, and don't count. A move of under 2.5 Å counts only if the ion both loses a metal and gains one. Changing places with an O was hardly searched. A hop may only cross the void that it's in, and leaving that can take several times as much, so the lowest doesn't show how mobile it is. A hop's barrier is r²SCAN's highest saddle over the start, with no zero-point energy or correction for images. Where it has several, those within 0.1 eV of that one were tested too, and some lower ones, as where its prefactor is large. Its rate adds the waiting time over any of them that lengthens the wait by a quarter or more in some method. An untested one may still be the slowest. A rate is along that one way, and counts no time in any minimum but the start. A hop's end may fall further. A single hop may be undone, so these aren't the activation energies of diffusion. Climbing-image nudged elastic bands (NEBs) ran towards the likeliest neighbouring minima. A saddle was sought at each hump, and any that converged was relaxed down both sides, until saddles, or NEBs with no hump, joined the two ends, or a few rounds had run. The lowest hops found are given, with each sort of end in turn. Rates are from harmonic transition-state theory with quantum modes and no thermal expansion, times Skodje and Truhlar's tunnelling factor for a parabolic barrier. A prefactor is one saddle's rate divided by exp(−barrier/kT), so it includes the zero-point energy, which the barrier leaves out. Every method's rate has r²SCAN's prefactor, in which any other mode within 15 cm⁻¹ of zero counts as 15. The modes are the whole cell's, at the lower cutoff. Structures and charges are r²SCAN's. A way that was still unjoined after a few rounds of NEBs was dropped, unless those put it under every joined hop, in which case more were run. In, Ga and Zn count as bonded to O, F or N within 2.65, 2.35 and 2.5 Å, and to Cl within 0.35 more. Two anions are bonded within 2.1 Å, or 2.3 with Cl. A metal's count of O leaves out an added O₂. Its bond to O is broken or made if it passes that length by 0.15 Å on both sides.", "film's_making": "The film is modelled by 7 cubic, periodic and stoichiometric cells of 150 atoms, with no surface and no hydrogen of their own. A learned potential cooled each from a melt, at 30 K/ps from 1,900 to 700 K, at no pressure. Most compositions were cooled more slowly, but those like this one then tend to crystallise. 1 more of this film's cells was dropped for beginning to crystallise. r²SCAN relaxed the cells to zero pressure, though a cube keeps a shear stress of about 1 GPa, and aged them: it put a vacancy (neutral, and +2) or a proton at each O, or a hydride beside each metal atom, relaxed, undid that and relaxed again, and kept any form that was over 0.04 eV lower with no O–O or metal–metal bond. A wider search can still find lower ones. A sputtered or ALD film isn't made so, and its structure may differ.", "known_errors": "At 14 sites of seven such defects in two compositions, r²SCAN's search was repeated with about twice the starts and paths. Two, of F and Cl in an O's place, found lower starts and hadn't ended. Of the others' 14 lowest barriers, eight stayed within 0.05 eV, and six fell, by 3 to 23%, so a lower hop is often missed. Converged again in cells four times as large, in r²SCAN at the lower cutoff, 13 barriers moved by 0.06 eV (root mean square; 4% of their mean), and one of them by about 20%. Another, which moves 26 atoms, didn't converge there. At the same structures, 94 r²SCAN barriers, none of them O₂'s, differed in VASP by 0.05 eV (root mean square; 4% of their mean), and the oxide ion's by 9%. Against the RPA at the same structures, 131 barriers of F, Cl, N₂ and the oxide ion differed by 8% in r²SCAN, 4% in HSE06, 5% in DD-PBE0 and 14% in HISS (root mean squares, over their mean of 1.3 eV). These defects' prefactors weren't tested, and nor was the harmonic approximation.", "lab_check": "We know of no measured barrier or rate that is surely this defect's, so these values are unchecked.", "cell": {"atoms": "Ga12 Zn60 O78", "side_Å": 12.43, "film's_density_g/cm³": 5.27}, "site": "cell 1, site 86, an O that was chosen at random, apart from its cell's others", "charges": [{"charge": "−1", "start": {"it_is": "a chloride ion", "its_anions": [{"atom": "Cl", "its_metals_(and_how_many_O_each_has)": "Zn at 2.35 Å (3 O), Zn at 2.47 Å (4 O)", "Bader_charge_e": -0.68}]}, "search": "21 relaxations at neighbouring places, 29 NEBs and 22 saddles, some of which may be the same", "hops": [{"hop": "Cl moves to another place", "its_move_Å": 3.97, "its_metals": {"kept": "none", "lost": "Zn2", "gained": "Zn3"}, "saddles_on_the_way": 1, "film's_change": {"furthest_move": "Cl by 3.97 Å", "move_over_0.5_Å": "1 Cl, 9 O and 7 Zn", "bonds_broken": "10 Zn–O", "bonds_made": "10 Zn–O"}, "saddle": {"its_unstable_mode_moves_most": "Cl", "its_anions": [{"atom": "Cl", "its_metals_(and_how_many_O_each_has)": "Zn at 2.35 Å (3 O), Zn at 2.40 Å (3 O), Zn at 2.41 Å (3 O), Ga at 2.66 Å (4 O)", "Bader_charge_e": -0.66}], "atoms_within_3.5_Å_of_the_moving_Cl_xyz": "Cl 0.00 0.00 0.00; Zn 1.61 -0.24 -1.69; Zn -2.32 0.03 0.61; Zn -0.32 -2.38 0.08; Ga -0.27 2.50 0.87; O 0.91 -2.04 -1.59; O -1.66 1.51 1.67; O 0.40 2.72 -0.87; O -2.01 -1.94 0.89; O 1.35 2.11 1.63; O 2.99 0.42 -0.45; Zn 2.24 2.25 -0.15; Zn 2.88 -0.77 1.17", "imaginary_wavenumber_cm⁻¹": 66}, "end": {"it_is": "a chloride ion", "its_anions": [{"atom": "Cl", "its_metals_(and_how_many_O_each_has)": "Zn at 2.34 Å (3 O), Zn at 2.57 Å (4 O), Zn at 2.57 Å (4 O)", "Bader_charge_e": -0.67}]}, "end_over_the_start_eV": {"r²SCAN": 0.75, "HSE06": 0.78, "DD-PBE0": 0.77, "HISS": 0.82, "HSE06, relaxed": 0.78}, "barrier_eV": {"r²SCAN": 1.88, "HSE06": 1.91, "DD-PBE0": 1.89, "HISS": 1.94, "HSE06, relaxed": 1.91}, "barrier's_range_across_methods": {"eV": 0.06, "percent_of_their_mean": 3}, "zero-point_change_eV": 0.04, "rates": {"100 °C": {"prefactor_THz": 0.081, "log10_of_the_rate_per_second": {"r²SCAN": -14.4, "HSE06": -14.9, "DD-PBE0": -14.7, "HISS": -15.2, "HSE06, relaxed": -14.9}, "range_in_decades": 0.8}, "250 °C": {"prefactor_THz": 0.092, "log10_of_the_rate_per_second": {"r²SCAN": -7.1, "HSE06": -7.4, "DD-PBE0": -7.3, "HISS": -7.7, "HSE06, relaxed": -7.5}, "range_in_decades": 0.6}, "400 °C": {"prefactor_THz": 0.098, "log10_of_the_rate_per_second": {"r²SCAN": -3.1, "HSE06": -3.3, "DD-PBE0": -3.2, "HISS": -3.5, "HSE06, relaxed": -3.3}, "range_in_decades": 0.5}}, "notes": ["Much of the cell rearranges on the way, so its barrier and prefactor may depend strongly on the cell's size."]}, {"hop": "Cl moves to another place", "its_move_Å": 2.72, "its_metals": {"kept": "Zn", "lost": "Zn", "gained": "Zn3"}, "saddles_on_the_way": 2, "film's_change": {"furthest_move": "Cl by 2.72 Å", "move_over_0.5_Å": "1 Cl, 5 O, 6 Zn and 1 Ga", "bonds_broken": "2 Ga–O and 9 Zn–O", "bonds_made": "9 Zn–O"}, "saddle": {"its_unstable_mode_moves_most": "O", "its_anions": [{"atom": "Cl", "its_metals_(and_how_many_O_each_has)": "Zn at 2.36 Å (3 O), Zn at 2.46 Å (3 O), Zn at 2.56 Å (4 O)", "Bader_charge_e": -0.66}], "moving_O's_metals": "Zn at 1.94 Å (4 O), Zn at 1.96 Å (4 O), Zn at 2.00 Å (5 O)", "atoms_within_3.5_Å_of_the_moving_O_xyz": "O 0.00 0.00 0.00; Zn 1.81 -0.09 0.69; Zn -1.83 0.43 0.55; Zn -0.35 -1.93 0.35; O 1.74 -2.05 0.46; O -1.52 2.25 -0.38; O -2.39 -1.42 0.52; Zn 0.56 0.07 -2.91; O 1.01 1.95 -2.41; O 1.90 -0.21 2.67; Zn -0.80 3.04 1.22; Ga -0.59 2.74 -1.90; O 3.28 0.93 -0.05; Zn 0.19 -0.87 3.30; O -0.17 -2.55 2.36", "imaginary_wavenumber_cm⁻¹": 62}, "end": {"it_is": "a chloride ion", "its_anions": [{"atom": "Cl", "its_metals_(and_how_many_O_each_has)": "Zn at 2.33 Å (3 O), Zn at 2.40 Å (3 O), Zn at 2.47 Å (4 O), Zn at 2.60 Å (4 O)", "Bader_charge_e": -0.66}]}, "end_over_the_start_eV": {"r²SCAN": 1.85, "HSE06": 1.89, "DD-PBE0": 1.88, "HISS": 1.89, "HSE06, relaxed": 1.89}, "barrier_eV": {"r²SCAN": 2.12, "HSE06": 2.2, "DD-PBE0": 2.2, "HISS": 2.26, "HSE06, relaxed": 2.2}, "barrier's_range_across_methods": {"eV": 0.14, "percent_of_their_mean": 6}, "zero-point_change_eV": 0.01, "rates": {"100 °C": {"prefactor_THz": 8.8, "log10_of_the_rate_per_second": {"r²SCAN": -15.6, "HSE06": -16.8, "DD-PBE0": -16.8, "HISS": -17.5, "HSE06, relaxed": -16.8}, "range_in_decades": 1.9}, "250 °C": {"prefactor_THz": 9.9, "log10_of_the_rate_per_second": {"r²SCAN": -7.4, "HSE06": -8.2, "DD-PBE0": -8.2, "HISS": -8.7, "HSE06, relaxed": -8.2}, "range_in_decades": 1.3}, "400 °C": {"prefactor_THz": 10.0, "log10_of_the_rate_per_second": {"r²SCAN": -2.8, "HSE06": -3.5, "DD-PBE0": -3.5, "HISS": -3.9, "HSE06, relaxed": -3.5}, "range_in_decades": 1.0}}, "notes": ["Much of the cell rearranges on the way, so its barrier and prefactor may depend strongly on the cell's size."]}], "barriers_of_the_other_hops_that_were_found,_in_r²SCAN_at_the_lower_cutoff_eV": [2.17, 2.27, 2.48]}], "note_on_the_runs": "A run of rough relaxations has up to four, with the time of all and the steps of the longest.", "run_times": ["rough r²SCAN relaxations of a search, in our DFT code, 6 runs (151 atoms): 113 to 637 s each on 4 vCPUs (AMD EPYC, AMD EPYC 9755).", "rough r²SCAN bands, with their saddles and descents, in our DFT code, 29 runs (151 atoms): 132 to 3,588 s each on 4 vCPUs (AMD EPYC, AMD EPYC 9755, Intel Xeon).", "r²SCAN saddle search and single point, in our DFT code, 2 runs (151 atoms): 215 to 241 s each on 8 vCPUs (AMD EPYC 9755).", "single points in HSE06, DD-PBE0, HISS, with the search for lower states, in our DFT code, 4 runs (151 atoms): 35 to 46 s each on one H100.", "HSE06 saddle search and single point, in our DFT code, 2 runs (151 atoms): 22 to 23 s each on one H100.", "r²SCAN relaxation and single point, in our DFT code, 2 runs (151 atoms): 195 to 246 s each on 8 vCPUs (AMD EPYC 9755, Intel Xeon 6975P-C).", "HSE06 relaxation and single point, in our DFT code, 2 runs (151 atoms): 19 to 21 s each on one H100.", "the whole cell's rough r²SCAN force constants, by finite differences, in our DFT code, 3 runs (151 atoms): 8,783 to 15,496 s each on 4 vCPUs (AMD EPYC, AMD EPYC 9755)."]}